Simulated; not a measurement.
{"formula": "YFeNi4", "space_group": "Cmmm", "property": "plasma frequency and Fermi velocity", "method": {"name": "r²SCAN", "program": "The DFT code and BoltzTraP2 26.3.1", "known_error": "In our tests on 28 metals, its plasma frequencies missed the measured ones by 13% in the median and were mostly too high, most of all in the magnets Fe and FeSn, at 1.7 and 2.6 times the measured."}, "notes": ["BoltzTraP2 interpolated the bands from 406 irreducible k-points. The sums over the Fermi surface are at 300 K, without spin–orbit coupling. The plasma frequency is Drude's, unscreened. All electrons are taken to have one mean free path λ, which isn't calculated. Correlations that make electrons heavier are left out.", "These are the figures of the magnetic order that is given, and can change much with that order.", "The remaining notes are on the crystal's structure and ground state.", "r²SCAN can give a metal moments that are too large, or that the real one lacks, and can choose the wrong order."], "caution": "The crystal's structure or ground state is in some doubt; see the notes after the results.", "structure": {"cell": {"a": 4.983, "b": 8.292, "c": 3.956}, "sites": [["Y", "2a", 0, 0, 0], ["Fe", "2c", 0.5, 0, 0.5], ["Ni", "4f", 0.25, 0.25, 0.5], ["Ni", "4i", 0, 0.3352, 0]], "relaxed_in": "r²SCAN", "starting_structure": "a guess, made by putting other elements into another crystal's structure, and relaxing or resizing it with learned potentials"}, "values": {"plasma_frequency_eV": 4.19, "rms_fermi_velocity_1e5_m_per_s": 4.33, "resistivity_times_mean_free_path_1e-16_ohm_m2": 13.9, "lowest_plasma_frequency_eV": 4.17, "highest_plasma_frequency_eV": 4.23, "resistivity_times_mean_free_path_along_best_axis_1e-16_ohm_m2": 13.6, "resistivity_times_mean_free_path_along_worst_axis_1e-16_ohm_m2": 14.1, "spin_polarisation_of_current_percent": 32}, "ground_state": {"method": "r²SCAN", "program": "dft", "energy_above_hull_meV_per_atom": 0, "magnetic_order": "ferromagnetic"}, "notes_on_the_results": {"notes": ["The plasma frequency is 4.23 eV along c, 4.18 along a and 4.17 along b, with a root mean square of 4.19.", "The resistivity times λ is 13.6 × 10⁻¹⁶ Ω m² along b, 13.9 along a and 14.1 along c, with a harmonic mean of 13.9.", "The mean plasma frequency is 3.41 eV for the majority spin and 2.44 eV for the minority spin, which add in squares. In these sums the two spins have 0.15 and 0.34 states per eV and atom, with root-mean-square velocities of 6.37 and 3.02 × 10⁵ m/s. With one relaxation time, the current's spin polarisation is 32%, in favour of the majority spin.", "The remaining notes are on the crystal's structure and ground state.", "Learned potentials relaxed some other structures of this formula and put them higher, and DFT didn't calculate them, so one may still be lower."]}, "run_times": {"this_property": ["r²SCAN single point with band energies, 3 runs (6 atoms, 1,100 k-points, spin-polarised): from 12 s (bands at 161 k-points) to 21 s (bands at 320 k-points) on 16 vCPUs (AMD EPYC), summing to 50 s.", "BoltzTraP2, band interpolation and Boltzmann transport, 2 runs (6 atoms, 10 bands): 13 s (161 irreducible k-points) and 14 s (406 irreducible k-points) on 4 vCPUs (AMD EPYC).", "Together these used 15 vCPU-minutes."]}}